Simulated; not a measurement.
{"formula": "LaAc3Al4O12", "space_group": "R-3m", "property": "band gap", "method": {"name": "HSE06, without phonons or spin–orbit coupling, but for the values that name the coupling", "program": "dft", "known_error": "In our tests on crystals other than halides to which it gave 4 to 6 eV, HSE06 missed 14 measured band gaps by 0.4 eV on average, nearly always too narrow, and 28 edges of absorption by as much, either way."}, "notes": ["Whether the gap is direct is left open, since the calculated cell is nearly 4 copies of a smaller one, whose bands it folds together.", "The change that spin–orbit coupling makes to the gap is from HSE06 made self-consistent with it."], "values": {"band_gap_eV": 5.36, "gap_type": null, "least_direct_gap_eV": null, "band_gap_with_spin_orbit_eV": 5.2}, "structure": {"cell": {"a": 5.437, "c": 26.627}, "sites": [["La", "3a", 0, 0, 0], ["Al", "6c", 0, 0, 0.1246], ["Al", "6c", 0, 0, 0.3746], ["Ac", "3b", 0, 0, 0.5], ["Ac", "6c", 0, 0, 0.2505], ["O", "9d", 0.5, 0, 0.5], ["O", "9e", 0.5, 0, 0], ["O", "18h", 0.1657, 0.8343, 0.0825]], "relaxed_in": "r²SCAN", "starting_structure": "a guess, made by putting other elements into another crystal's structure, and relaxing or resizing it with learned potentials"}, "ground_state": {"method": "r²SCAN", "program": "dft", "energy_above_hull_meV_per_atom": 4, "band_gap_eV": 4.5, "band_gap_with_spin_orbit_eV": 4.36, "magnetic_order": "none"}, "run_times": {"this_property": ["HSE06 single point with band energies (20 atoms, 25 k-points, bands at 5 k-points): 31 s on 16 vCPUs (Intel Xeon).", "HSE06 single point (20 atoms, 25 k-points): 21 s on 16 vCPUs (Intel Xeon).", "HSE06+SOC single point (20 atoms, 25 k-points): 5.8 min on 32 vCPUs (Intel Xeon).", "Together these used 3.3 vCPU-hours."]}}